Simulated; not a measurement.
{"series": "Ordered monolayers: R = octadecyl; bare Rh(111); 4.60 molecules per nm²", "what_changes": "the head", "about": "These values are gathered from the members' own records, and the series may have further members that aren't given here. A pair of members is compared in the methods that have both. The methods disagree on it if two put it in opposite orders, each by more than any stated margin, and it's otherwise too close to tell if one is within that margin. Signs are counted likewise. A percentage is null where the mean size is within the margin. Agreement between methods doesn't show that they're right.", "quantities": [{"quantity": "the energy of the equation, per molecule, in eV", "methods_and_checks": ["Plane-wave PAW DFT in VASP 6.6.1, at 0 K with no vibrations. rev-vdW-DF2 relaxed the structures, and r²SCAN+rVV10, optB88-vdW and BEEF-vdW are single points on those. These calculations missed our marks against measured monolayers, as their changes of work function are off by 69 to 87%, mostly too negative, and their energies are unchecked. A second, harder search of 55 random layers found a packing over 0.1 eV lower for 3 of them, by up to 0.3 eV (16%). It moved their changes of work function, which depend strongly on the packing, by about 0.14 eV (12%) on average, and by up to 1.6 eV."], "members": [{"member": "R–C≡CH → RCC* + ½ H₂", "rev-vdW-DF2": -3.51, "r²SCAN+rVV10": -3.73, "optB88-vdW": -3.98, "BEEF-vdW": -2.68}, {"member": "R–NH₂ → RNH₂*", "rev-vdW-DF2": -2.48, "r²SCAN+rVV10": -2.64, "optB88-vdW": -3.1, "BEEF-vdW": -1.76}, {"member": "R–OH → RO* + ½ H₂", "rev-vdW-DF2": -1.78, "r²SCAN+rVV10": -1.94, "optB88-vdW": -2.44, "BEEF-vdW": -1.12}, {"member": "R–PO(OH)₂ → RPO₃* + H₂", "rev-vdW-DF2": -2.22, "r²SCAN+rVV10": -2.5, "optB88-vdW": -2.97, "BEEF-vdW": -1.16}, {"member": "R–PO(OH)₂ → RPO₃H* + ½ H₂", "rev-vdW-DF2": -2.93, "r²SCAN+rVV10": -3.2, "optB88-vdW": -3.69, "BEEF-vdW": -2.22}, {"member": "R–SH → RS* + ½ H₂", "rev-vdW-DF2": -3.42, "r²SCAN+rVV10": -3.62, "optB88-vdW": -3.98, "BEEF-vdW": -2.69}, {"member": "R–SO₃H → RSO₃* + ½ H₂", "rev-vdW-DF2": -2.6, "r²SCAN+rVV10": -2.97, "optB88-vdW": -3.36, "BEEF-vdW": -1.67}], "agreement": {"margin": 0.1, "all methods": {"on_each_member's_sign": {"agree": 7, "disagree": 0}, "on_each_pair's_order": {"agree": 18, "disagree": 0, "too_close_to_tell": 3}}, "r²SCAN+rVV10 against rev-vdW-DF2": {"on_each_member's_sign": {"agree": 7, "disagree": 0}, "on_each_pair's_order": {"agree": 20, "disagree": 0, "too_close_to_tell": 1}, "mean_difference": -0.237, "mean_absolute_difference_as_percent_of_the_mean_size": 8.8, "mean_absolute_difference_in_changes_between_members_as_percent_of_their_mean_size": 11.7}, "optB88-vdW against rev-vdW-DF2": {"on_each_member's_sign": {"agree": 7, "disagree": 0}, "on_each_pair's_order": {"agree": 20, "disagree": 0, "too_close_to_tell": 1}, "mean_difference": -0.654, "mean_absolute_difference_as_percent_of_the_mean_size": 24.2, "mean_absolute_difference_in_changes_between_members_as_percent_of_their_mean_size": 17.4}, "BEEF-vdW against rev-vdW-DF2": {"on_each_member's_sign": {"agree": 7, "disagree": 0}, "on_each_pair's_order": {"agree": 18, "disagree": 0, "too_close_to_tell": 3}, "mean_difference": 0.806, "mean_absolute_difference_as_percent_of_the_mean_size": 29.8, "mean_absolute_difference_in_changes_between_members_as_percent_of_their_mean_size": 21.8}}}, {"quantity": "the change of work function, in eV", "methods_and_checks": ["Plane-wave PAW DFT in VASP 6.6.1, at 0 K with no vibrations. rev-vdW-DF2 relaxed the structures, and r²SCAN+rVV10, optB88-vdW and BEEF-vdW are single points on those. These calculations missed our marks against measured monolayers, as their changes of work function are off by 69 to 87%, mostly too negative, and their energies are unchecked. A second, harder search of 55 random layers found a packing over 0.1 eV lower for 3 of them, by up to 0.3 eV (16%). It moved their changes of work function, which depend strongly on the packing, by about 0.14 eV (12%) on average, and by up to 1.6 eV."], "members": [{"member": "R–C≡CH → RCC* + ½ H₂", "rev-vdW-DF2": -1.46, "r²SCAN+rVV10": -1.39, "optB88-vdW": -1.41, "BEEF-vdW": -1.28}, {"member": "R–NH₂ → RNH₂*", "rev-vdW-DF2": -3.14, "r²SCAN+rVV10": -3.16, "optB88-vdW": -3.12, "BEEF-vdW": -3.06}, {"member": "R–OH → RO* + ½ H₂", "rev-vdW-DF2": -1.47, "r²SCAN+rVV10": -1.38, "optB88-vdW": -1.4, "BEEF-vdW": -1.27}, {"member": "R–PO(OH)₂ → RPO₃* + H₂", "rev-vdW-DF2": -1.14, "r²SCAN+rVV10": -0.92, "optB88-vdW": -1.08, "BEEF-vdW": -0.88}, {"member": "R–PO(OH)₂ → RPO₃H* + ½ H₂", "rev-vdW-DF2": -1.52, "r²SCAN+rVV10": -1.43, "optB88-vdW": -1.48, "BEEF-vdW": -1.3}, {"member": "R–SH → RS* + ½ H₂", "rev-vdW-DF2": -1.73, "r²SCAN+rVV10": -1.66, "optB88-vdW": -1.67, "BEEF-vdW": -1.54}, {"member": "R–SO₃H → RSO₃* + ½ H₂", "rev-vdW-DF2": -1.39, "r²SCAN+rVV10": -1.28, "optB88-vdW": -1.34, "BEEF-vdW": -1.15}], "agreement": {"margin": 0.3, "all methods": {"on_each_member's_sign": {"agree": 7, "disagree": 0}, "on_each_pair's_order": {"agree": 11, "disagree": 0, "too_close_to_tell": 10}}, "r²SCAN+rVV10 against rev-vdW-DF2": {"on_each_member's_sign": {"agree": 7, "disagree": 0}, "on_each_pair's_order": {"agree": 11, "disagree": 0, "too_close_to_tell": 10}, "mean_difference": 0.09, "mean_absolute_difference_as_percent_of_the_mean_size": 5.7, "mean_absolute_difference_in_changes_between_members_as_percent_of_their_mean_size": 12.2}, "optB88-vdW against rev-vdW-DF2": {"on_each_member's_sign": {"agree": 7, "disagree": 0}, "on_each_pair's_order": {"agree": 11, "disagree": 0, "too_close_to_tell": 10}, "mean_difference": 0.05, "mean_absolute_difference_as_percent_of_the_mean_size": 3.0, "mean_absolute_difference_in_changes_between_members_as_percent_of_their_mean_size": 3.0}, "BEEF-vdW against rev-vdW-DF2": {"on_each_member's_sign": {"agree": 7, "disagree": 0}, "on_each_pair's_order": {"agree": 11, "disagree": 0, "too_close_to_tell": 10}, "mean_difference": 0.196, "mean_absolute_difference_as_percent_of_the_mean_size": 11.6, "mean_absolute_difference_in_changes_between_members_as_percent_of_their_mean_size": 10.2}}}]}